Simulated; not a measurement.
{"series": "Reactions of WOF4 in the gas: insertion at W–F", "what_changes": "the other molecule", "about": "These values are gathered from the members' own records, and the series may have further members that aren't given here. A pair of members is compared in the methods that have both. The methods disagree on it if two put it in opposite orders, each by more than any stated margin, and it's otherwise too close to tell if one is within that margin. Signs are counted likewise. A percentage is null where the mean size is within the margin. Agreement between methods doesn't show that they're right.", "quantities": [{"quantity": "the reaction's enthalpy at 298 K, in kJ/mol", "methods_and_checks": ["Single points in def2-TZVPD in PySCF, on ωB97X-D3(BJ) structures (or in a few cases ωB97X-V's) that the learned potential OrbMol-v2 proposed, with harmonic thermal terms. Each is one reaction of free molecules in the gas, which was listed by rule, and the pair may react faster in another way. Against measurements on small molecules, ωB97M-V missed three of our five marks. Its reaction enthalpies are off by 7 kJ/mol on average (8%) in 27 cases with no transition metal, which passed, and by 20 (24%) in 14 with one, which missed. Its 16 rates of abstraction are off threefold on average, which passed. Its 12 other rates are off twentyfold, and their changes between like cases by 106%, which missed. The worst are its only two of transition metals: Ti(NMe2)4 with NH3 is ten million times too slow, for no known reason, and Fe(CO)4 with H2, which changes spin, 20,000 times too fast. Its 20 activation energies are off by 7 kJ/mol (42%), which missed. In that order CCSD(T), which lacks that Ti case, is off by 6%, 16%, elevenfold, eightfold and 21%. Four more cases have no calculated rate. Nearly all the rates are of silanes and germanes, and none is of Mo, W, Ru, Rh or Ir, nor of an exchange between centres, a silylation, an addition to an oxo or a transfer of O."], "members": [{"member": "WOF4 + SiCl2 → WO(SiCl2F)F3", "note": "Its own record has doubts.", "ωB97M-V": -139.6, "PW6B95-D3(BJ)": -144.7, "PBE0-D3(BJ)": -154.2, "r²SCAN-D4": -150.8}, {"member": "WOF4 + SiF2 → WO(SiF3)F3", "note": "Its own record has doubts.", "ωB97M-V": -131.9, "PW6B95-D3(BJ)": -140.4, "PBE0-D3(BJ)": -151.0, "r²SCAN-D4": -150.6}, {"member": "WOF4 + SiH2 → WO(SiH2F)F3", "note": "Its own record has doubts.", "ωB97M-V": -216.0, "PW6B95-D3(BJ)": -226.2, "PBE0-D3(BJ)": -232.1, "r²SCAN-D4": -228.5}, {"member": "WOF4 + SiHCl → WO(SiHClF)F3", "note": "Its own record has doubts.", "ωB97M-V": -187.5, "PW6B95-D3(BJ)": -194.4, "PBE0-D3(BJ)": -202.2, "r²SCAN-D4": -199.5}], "agreement": {"margin": 4.0, "all methods": {"on_each_member's_sign": {"agree": 4, "disagree": 0}, "on_each_pair's_order": {"agree": 5, "disagree": 0, "too_close_to_tell": 1}}, "PW6B95-D3(BJ) against ωB97M-V": {"on_each_member's_sign": {"agree": 4, "disagree": 0}, "on_each_pair's_order": {"agree": 6, "disagree": 0}, "mean_difference": -7.67, "mean_absolute_difference_as_percent_of_the_mean_size": 4.5, "mean_absolute_difference_in_changes_between_members_as_percent_of_their_mean_size": 5.6}, "PBE0-D3(BJ) against ωB97M-V": {"on_each_member's_sign": {"agree": 4, "disagree": 0}, "on_each_pair's_order": {"agree": 5, "disagree": 0, "too_close_to_tell": 1}, "mean_difference": -16.1, "mean_absolute_difference_as_percent_of_the_mean_size": 9.6, "mean_absolute_difference_in_changes_between_members_as_percent_of_their_mean_size": 5.0}, "r²SCAN-D4 against ωB97M-V": {"on_each_member's_sign": {"agree": 4, "disagree": 0}, "on_each_pair's_order": {"agree": 5, "disagree": 0, "too_close_to_tell": 1}, "mean_difference": -13.6, "mean_absolute_difference_as_percent_of_the_mean_size": 8.1, "mean_absolute_difference_in_changes_between_members_as_percent_of_their_mean_size": 7.7}}}, {"quantity": "the enthalpy of the fastest path's highest saddle over the free reactants at 298 K, in kJ/mol", "methods_and_checks": ["Single points in def2-TZVPD in PySCF, on ωB97X-D3(BJ) structures (or in a few cases ωB97X-V's) that the learned potential OrbMol-v2 proposed, with harmonic thermal terms. Each is one reaction of free molecules in the gas, which was listed by rule, and the pair may react faster in another way. Against measurements on small molecules, ωB97M-V missed three of our five marks. Its reaction enthalpies are off by 7 kJ/mol on average (8%) in 27 cases with no transition metal, which passed, and by 20 (24%) in 14 with one, which missed. Its 16 rates of abstraction are off threefold on average, which passed. Its 12 other rates are off twentyfold, and their changes between like cases by 106%, which missed. The worst are its only two of transition metals: Ti(NMe2)4 with NH3 is ten million times too slow, for no known reason, and Fe(CO)4 with H2, which changes spin, 20,000 times too fast. Its 20 activation energies are off by 7 kJ/mol (42%), which missed. In that order CCSD(T), which lacks that Ti case, is off by 6%, 16%, elevenfold, eightfold and 21%. Four more cases have no calculated rate. Nearly all the rates are of silanes and germanes, and none is of Mo, W, Ru, Rh or Ir, nor of an exchange between centres, a silylation, an addition to an oxo or a transfer of O."], "members": [{"member": "WOF4 + SiCl2 → WO(SiCl2F)F3", "note": "Its own record has doubts.", "ωB97M-V": -11.6, "PW6B95-D3(BJ)": -18.1, "PBE0-D3(BJ)": -20.7, "r²SCAN-D4": -26.3}, {"member": "WOF4 + SiF2 → WO(SiF3)F3", "note": "Its own record has doubts.", "ωB97M-V": -2.1, "PW6B95-D3(BJ)": -9.1, "PBE0-D3(BJ)": -12.2, "r²SCAN-D4": -19.9}], "agreement": {"margin": 4.0, "all methods": {"on_each_member's_sign": {"agree": 1, "disagree": 0, "too_close_to_tell": 1}, "on_each_pair's_order": {"agree": 1, "disagree": 0}}, "PW6B95-D3(BJ) against ωB97M-V": {"on_each_member's_sign": {"agree": 1, "disagree": 0, "too_close_to_tell": 1}, "on_each_pair's_order": {"agree": 1, "disagree": 0}, "mean_difference": -6.75, "mean_absolute_difference_as_percent_of_the_mean_size": 98.5, "mean_absolute_difference_in_changes_between_members_as_percent_of_their_mean_size": 5.3}, "PBE0-D3(BJ) against ωB97M-V": {"on_each_member's_sign": {"agree": 1, "disagree": 0, "too_close_to_tell": 1}, "on_each_pair's_order": {"agree": 1, "disagree": 0}, "mean_difference": -9.6, "mean_absolute_difference_as_percent_of_the_mean_size": 140.1, "mean_absolute_difference_in_changes_between_members_as_percent_of_their_mean_size": 10.5}, "r²SCAN-D4 against ωB97M-V": {"on_each_member's_sign": {"agree": 1, "disagree": 0, "too_close_to_tell": 1}, "on_each_pair's_order": {"agree": 1, "disagree": 0}, "mean_difference": -16.2, "mean_absolute_difference_as_percent_of_the_mean_size": 237.2, "mean_absolute_difference_in_changes_between_members_as_percent_of_their_mean_size": 32.6}}}]}